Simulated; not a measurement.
{"reaction": "ScCp2Cl + N2H4 → Sc(NH2NH)CpCl + CpH", "what": "Protolysis in the gas: the NH2NH of N2H4 takes the place of Cp on Sc, and that leaves with its H.", "abbreviations": {"CpH": "cyclopentadiene, C5H6", "Cp": "cyclopentadienyl, C5H5"}, "about": "One reaction of two uncharged molecules in the gas. The first is a precursor for atomic layer or chemical vapour deposition, a fragment of one or the product of its earlier exchanges, and the other a co-reactant, etchant, by-product or radical that it may meet. Such reactions run where doses overlap, and are only analogues of those on a surface. The reaction was listed by rule, so the same pair may react faster in another way, and its molecules may never have been made. Each is taken as a monomer, though some, such as BH3 and many of Al's, dimerise. Formulas show which atoms are joined, and no multiple bonds.", "method": {"program": "PySCF 2.15.1, in Gaussian basis sets with density fitting. Elements beyond Kr have scalar-relativistic core potentials, and lighter ones no relativity.", "search": "The learned potential OrbMol-v2 searched each molecule's shapes, conformers and spins. It sought the path from random guesses with the bonds half made, and by drawing the free molecules together, and followed each saddle down on both sides. Isomers of one complex are taken to interconvert freely.", "structures": "The lowest few forms of each molecule and the lowest path's saddles were relaxed in ωB97X-D3(BJ), in def2-TZVP with def2-SVP on C and H. So were that path's intermediates, and the reactants' complex and the deepest one where the potential binds them by over 34 kJ/mol, in one whole spin. That functional also gave the harmonic vibrations (by finite differences), the dipoles, the Mayer bond orders and the Hirshfeld charges, whose free atoms are spherical, spin-restricted Hartree–Fock ones.", "energies": "Single points on those structures in def2-TZVPD, with no counterpoise correction. ωB97M-V is the main method, and each molecule has the spin that is lowest in it. Open shells are unrestricted, and so is a singlet saddle, pair's complex or molecule with a partly filled d shell, where ωB97X-D3(BJ) finds that lower. Those states were tested for stability only in that functional, from which the others start. The d⁰ molecules of Cr, Ru and Os were tested too, unless a doubt says otherwise, but are taken as open shells only where all four functionals prefer that by 8 kJ/mol or more, since exact exchange favours it. Other singlet molecules are restricted and untested. r²SCAN has no exact exchange, and usually puts barriers too low. Spin–orbit coupling is left out, but for the levels of free O, OH and halogen atoms, which are from separate first-order PBE0 runs in our DFT code.", "thermal_terms": "Ideal gases at 1 bar, of rigid rotors with unscaled harmonic vibrations, each in one conformer. The entropy of modes under about 100 cm⁻¹ is damped by Grimme's formula. All the methods share these terms.", "rates": "Transition-state theory from the free reactants over each saddle, with Eckart's tunnelling. That is in series with their meeting, as hard spheres 5 Å across, and with the products' parting, by detailed balance with such a meeting (or for a single product, with its falling apart at kT/h). They're forward rates, in the limit of high pressure, with any complex in a steady state. An error of 10 kJ/mol changes one eightfold at 300 °C. The shared entropies' error can be tenfold too, and isn't in the spread."}, "known_errors": ["Against measurements on small molecules, ωB97M-V missed three of our five marks. Its reaction enthalpies are off by 7 kJ/mol on average (8%) in 27 cases with no transition metal, which passed, and by 20 (24%) in 14 with one, which missed. Its 16 rates of abstraction are off threefold on average, which passed. Its 12 other rates are off twentyfold, and their changes between like cases by 106%, which missed. The worst are its only two of transition metals: Ti(NMe2)4 with NH3 is ten million times too slow, for no known reason, and Fe(CO)4 with H2, which changes spin, 20,000 times too fast. Its 20 activation energies are off by 7 kJ/mol (42%), which missed. In that order CCSD(T), which lacks that Ti case, is off by 6%, 16%, elevenfold, eightfold and 21%. Four more cases have no calculated rate. Nearly all the rates are of silanes and germanes, and none is of Mo, W, Ru, Rh or Ir, nor of an exchange between centres, a silylation, an addition to an oxo or a transfer of O.", "In 47 random cases with a rate, most of them small, a separate search from other random starts gave one over ten times higher in 1 (2%), by 300,000 times, and over ten times lower in 2.", "DFT refines only the potential's lowest saddle for a stage, unless that fails. "], "molecules": {"ScCp2Cl": {"spin": "singlet", "reacting_bonds": ["Sc–C 2.44 Å, order 0.37; summed over that group's 5 donor atoms, 1.82"], "charges_e": ["Sc +0.44"], "dipole_D": 3.62, "symmetry_number": 1}, "N2H4": {"spin": "singlet", "reacting_bonds": ["H–N 1.02 Å, order 0.99"], "dipole_D": 2.04, "symmetry_number": 2}, "Sc(NH2NH)CpCl": {"spin": "singlet", "reacting_bonds": ["Sc–N 1.98 Å, order 0.79; summed over that group's 2 donor atoms, 1.25"], "charges_e": ["Sc +0.50"], "dipole_D": 4.98, "symmetry_number": 1}, "CpH": {"spin": "singlet", "reacting_bonds": ["H–C 1.11 Å, order 0.92"], "dipole_D": 0.49, "symmetry_number": 2}}, "reaction_enthalpy_at_298_K_kJ_mol": {"ωB97M-V": 52.6, "PW6B95-D3(BJ)": 60.0, "PBE0-D3(BJ)": 54.2, "r²SCAN-D4": 47.5, "range": "12.5 kJ/mol, 23% of their mean size", "signs": "agree"}, "of_which_zero_point_kJ_mol": -6.5, "ωB97M-V_reaction_free_energy_at_1_bar_kJ_mol": {"100 °C": 46.7, "200 °C": 45.1, "300 °C": 43.6, "400 °C": 42.0}, "paths": [{"whole_spin": "singlet", "tries": 192, "path": "The lowest found. A lower one may exist.", "stages": [{"saddle_between": "the reactants' complex and the products' complex, by descents on the potential, whose saddle is like this one", "imaginary_mode_cm-1": "1143i", "enthalpy_over_the_free_reactants_at_298_K_kJ_mol": {"ωB97M-V": 49.7, "PW6B95-D3(BJ)": 53.5, "PBE0-D3(BJ)": 36.7, "r²SCAN-D4": 23.0, "range": "30.5 kJ/mol, 75% of their mean size", "signs": "agree"}, "of_which_zero_point_kJ_mol": -12.8, "entropy_at_298_K_J_mol_K": -181.7, "parting": ["Sc–C 2.54 Å, order 0.36; summed over that group's 5 donor atoms, 0.60", "H–N 1.45 Å, order 0.26"], "forming": ["Sc–N 2.11 Å, order 0.65; summed over that group's 2 donor atoms, 1.08", "H–C 1.31 Å, order 0.58"], "charge_on_the_first_reactants_atoms_e": -0.13, "structure_Å": "Sc 0.00 0.00 0.00; C -0.96 -0.18 2.24; H -0.63 0.52 3.01; C -2.04 0.03 1.34; H -2.67 0.92 1.28; C -2.13 -1.10 0.49; H -2.83 -1.23 -0.33; C -1.11 -2.01 0.87; H -0.91 -2.98 0.42; C -0.39 -1.44 1.95; H 0.47 -1.88 2.46; C 2.30 0.97 1.87; H 2.00 0.74 2.89; C 3.44 0.54 1.24; H 4.21 -0.11 1.66; C 3.40 0.98 -0.15; H 4.28 1.06 -0.80; C 2.25 1.85 -0.26; H 1.94 2.40 -1.15; C 1.54 1.78 0.93; H 0.63 2.35 1.16; Cl -0.94 1.54 -1.54; N 0.80 -1.29 -1.61; H 0.51 -2.25 -1.75; H 1.15 -0.91 -2.48; N 1.72 -1.12 -0.52; H 2.72 -0.07 -0.53; H 2.08 -2.01 -0.20"}], "lowest_complexes_found": [{"what": "the reactants' complex", "enthalpy_over_the_free_reactants_at_298_K_kJ_mol": {"ωB97M-V": -105.5, "PW6B95-D3(BJ)": -104.2, "PBE0-D3(BJ)": -102.2, "r²SCAN-D4": -106.0, "range": "3.8 kJ/mol, 4% of their mean size", "signs": "agree"}, "entropy_at_298_K_J_mol_K": -180.2, "parting": ["Sc–C 2.46 Å, order 0.39; summed over that group's 5 donor atoms, 1.76", "H–N 1.02 Å, order 0.94"], "forming": ["Sc–N 2.34 Å, order 0.43; summed over that group's 2 donor atoms, 0.46", "H–C 2.69 Å, order 0.00"], "charge_on_the_first_reactants_atoms_e": -0.21}]}], "rates": {"°C": [100, 200, 300, 400], "log10_rate_constant_cm3_per_molecule_and_s": {"ωB97M-V": [-22.9, -21.2, -20.1, -19.3], "PW6B95-D3(BJ)": [-23.4, -21.6, -20.4, -19.5], "PBE0-D3(BJ)": [-21.1, -19.8, -18.9, -18.3], "r²SCAN-D4": [-19.1, -18.3, -17.7, -17.2], "range": [4.3, 3.3, 2.7, 2.3]}, "ωB97M-V_log10_chance_per_collision": [-13.5, -11.9, -10.8, -10.0], "ωB97M-V_limited_at_300_°C_by": "a saddle", "ωB97M-V_tunnelling_factor_at_the_highest_saddle": [1.0, 1.0, 1.0, 1.0]}, "run_times": ["search over shapes, conformers and spins, with the learned potential OrbMol-v2, 4 runs (6 to 22 atoms): 16 to 123 s each on 4 vCPUs (AMD EPYC, Intel Xeon).", "ωB97X-D3(BJ) relaxations and vibrations, and single points in four functionals, in PySCF, 2 runs (17 to 22 atoms): 1,551 to 3,565 s each on 8 vCPUs (AMD EPYC, Intel Xeon).", "ωB97X-D3(BJ) relaxations and vibrations, and single points in four functionals, in PySCF, 2 runs (6 to 11 atoms): 35 to 154 s each on 4 vCPUs (AMD EPYC).", "search for a reaction's path, with the learned potential OrbMol-v2, 2 runs (28 atoms): 835 to 2,002 s each on 16 vCPUs (AMD EPYC, Intel Xeon).", "ωB97X-D3(BJ) saddle search and vibrations, and single points in four functionals, in PySCF (28 atoms): 2,829 s on 16 vCPUs (AMD EPYC).", "ωB97X-D3(BJ) relaxation of a complex, its vibrations, and single points in four functionals, in PySCF (28 atoms): 3,295 s on 16 vCPUs (Intel Xeon)."]}